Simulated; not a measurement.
{"formula": "LuInO3", "space_group": "Pnma", "property": "effective masses", "method": {"name": "r²SCAN without spin–orbit coupling or phonons, as the bare bands' conductivity masses, averaged over each edge's carriers at 300 K", "program": "The DFT code and BoltzTraP2 26.3.1", "known_error": "In our tests against HSE06 with spin–orbit coupling, r²SCAN's mean masses were 8% off for the electrons of 12 semiconductors and 13% off for the holes of nine, which were mostly too light."}, "notes": ["A carrier's mass is the harmonic mean over directions.", "The distance to the next band is the least at one k-point, among the states within 0.1 eV of the edge.", "r²SCAN puts lutetium's filled 4f level too high, so it may form the valence top here or mix into it, where a real crystal's doesn't.", "The remaining notes are on the crystal's structure and ground state.", "The gap in r²SCAN is typically 20 to 30% too narrow, by our tests."], "values": {"electron_mass_mₑ": 0.35, "electron_masses_by_direction_mₑ": {"along a": 0.34, "along c": 0.34, "along b": 0.36}, "electron_density_of_states_mass_mₑ": 0.34, "effective_density_of_conduction_states_at_300_K_per_cm3": 5e+18, "conduction_bottom_at": "Γ", "distance_to_the_next_conduction_band_eV": 2.35, "hole_mass_mₑ": 1.6, "hole_masses_by_direction_mₑ": {"along a": 0.9, "along c": 2.4, "along b": 2.6}, "hole_density_of_states_mass_mₑ": 1.6, "effective_density_of_valence_states_at_300_K_per_cm3": 5.2e+19, "valence_top_at": "Γ", "distance_to_the_next_valence_band_eV": 0.07}, "structure": {"cell": {"a": 5.719, "b": 8.158, "c": 5.402}, "sites": [["Lu", "4c", 0.0637, 0.25, 0.4744], ["In", "4a", 0, 0, 0], ["O", "4c", 0.4237, 0.25, 0.6518], ["O", "8d", 0.1907, 0.5799, 0.687]], "relaxed_in": "r²SCAN", "starting_structure": "a guess, made by putting other elements into a known structure and scaling its cell"}, "ground_state": {"method": "r²SCAN", "program": "dft", "energy_above_hull_meV_per_atom": 77, "magnetic_order": "none"}, "notes_on_the_results": {"notes": ["The remaining notes are on the crystal's structure and ground state.", "Another structure of this formula, one built by analogy in space group P6_3cm, lies 44 meV per atom below the crystal."]}, "run_times": {"this_property": ["r²SCAN single point with band energies, 6 runs (20 atoms, 36 k-points): from 9 s (bands at 67 k-points) to 25 s (bands at 320 k-points) on 16 vCPUs (AMD EPYC), summing to 90 s.", "BoltzTraP2, band interpolation and Boltzmann transport (20 atoms, 8 bands, 369 irreducible k-points): 20 s on 4 vCPUs (AMD EPYC).", "Together these used 25 vCPU-minutes."]}}